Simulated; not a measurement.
{"series": "Local modes of O_i in bixbyite In₂O₃, by charge", "what_changes": "the charge", "about": "These values are gathered from the members' own records, and the series may have further members that aren't given here. A pair of members is compared in the methods that have both. The methods disagree on it if two put it in opposite orders, each by more than any stated margin, and it's otherwise too close to tell if one is within that margin. Signs are counted likewise. A percentage is null where the mean size is within the margin. Agreement between methods doesn't show that they're right.", "quantities": [{"quantity": "the harmonic wavenumber of the highest local vibrational mode of the defect's light atoms and their neighbours, in cm⁻¹", "methods_and_checks": ["Plane-wave PAW DFT in VASP, by finite displacements, in cells of 64 to 224 sites. Each method relaxes the defect itself, on one fixed lattice. A mode counts as local only outside the host's phonon bands, so a defect with none may still vibrate faster than one whose mode lies in a gap between them. Another method's value is for the mode that is highest in r²SCAN, though it may not be that method's own highest. It's r²SCAN's value times their ratio, which may be from a smaller cell or fewer k-points. A small v is a vacancy. For modes of heavier atoms, r²SCAN passed a check against 45 measured lines in semiconductors, with none in an oxide. It found no mode for one. Its harmonic values of the rest were 2.0% off on average and 9% at worst, and its changes between defects in one host were 8% off, with the right sign in 269 of the 270 that were over 3%. HSE06 was about 2% off, and PBEsol and RPBE 3 to 4% too low."], "members": [{"member": "-2", "note": "In r²SCAN it lies 9% above the host's phonon bands. The light atom with the largest share is O (17%), which is nearest to In at 2.14 Å and In at 2.14 Å.", "r²SCAN": 684.0, "HSE06": 683.0, "PBEsol": 659.0, "RPBE": 673.0}, {"member": "0", "note": "In r²SCAN it lies 46% above the host's phonon bands. The light atom with the largest share is O (48%), which is nearest to O at 1.49 Å and In at 2.08 Å.", "r²SCAN": 917.0, "HSE06": 1005.0, "PBEsol": 908.0, "RPBE": 882.0}, {"member": "+1", "note": "In r²SCAN it lies 66% above the host's phonon bands. The light atom with the largest share is O (50%), which is nearest to O at 1.36 Å and In at 2.18 Å.", "r²SCAN": 1045.0, "HSE06": 1282.0, "PBEsol": 1000.0, "RPBE": 973.0}, {"member": "+2", "note": "In r²SCAN it lies 44% above the host's phonon bands. The light atom with the largest share is O (59%), which is nearest to O at 1.44 Å and O at 1.46 Å.", "r²SCAN": 904.0, "HSE06": 1005.0, "PBEsol": 886.0, "RPBE": 863.0}], "agreement": {"margin": 10.0, "all methods": {"on_each_member's_sign": {"agree": 4, "disagree": 0}, "on_each_pair's_order": {"agree": 5, "disagree": 0, "too_close_to_tell": 1}}, "HSE06 against r²SCAN": {"on_each_member's_sign": {"agree": 4, "disagree": 0}, "on_each_pair's_order": {"agree": 5, "disagree": 0, "too_close_to_tell": 1}, "mean_difference": 106.0, "mean_absolute_difference_as_percent_of_the_mean_size": 12.0, "mean_absolute_difference_in_changes_between_members_as_percent_of_their_mean_size": 66.3}, "PBEsol against r²SCAN": {"on_each_member's_sign": {"agree": 4, "disagree": 0}, "on_each_pair's_order": {"agree": 6, "disagree": 0}, "mean_difference": -24.2, "mean_absolute_difference_as_percent_of_the_mean_size": 2.7, "mean_absolute_difference_in_changes_between_members_as_percent_of_their_mean_size": 10.5}, "RPBE against r²SCAN": {"on_each_member's_sign": {"agree": 4, "disagree": 0}, "on_each_pair's_order": {"agree": 6, "disagree": 0}, "mean_difference": -39.8, "mean_absolute_difference_as_percent_of_the_mean_size": 4.5, "mean_absolute_difference_in_changes_between_members_as_percent_of_their_mean_size": 17.2}}}]}